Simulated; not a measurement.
{"material": "R-3m CaGa₂As₂(10-14) on R-3m YOF(0001)", "family": "junctions of semiconductors and insulators", "design": {"substrate": "YOF", "film": "CaGa2As2", "fit": 1}, "method": "One abrupt interface between two stoichiometric slabs in vacuum, at 0 K, with the film strained to the substrate. Indices are on the axes of each space group's standard setting. Each crystal was relaxed beforehand in r²SCAN+rVV10 in VASP. The learned potential PET-MAD ranked its faces and endings, and with D3 chose the arrangement, and but for magnetic metals and some other magnets set the film's thinning and inner displacements and each slab's far face, which DFT holds as they are. r²SCAN+rVV10 in our DFT code (PAW, 480 eV, dipole correction) relaxed up to 6 Å on each side of the interface, and the same atoms of each slab alone, for up to three pairs of endings. The values are those of the pair with the highest work of separation less the cost of its two cuts, which is the potential's less what the bare slabs gain in DFT. Band edges are those of the unstrained bulk crystals in HSE06, plus any spin–orbit shift from r²SCAN in VASP, lined up by the atoms' potentials in each slab's middle, and followed to the interface along any field there.", "check_against_measurements": {"summary": "The valence offsets were compared with published measurements on 103 pairs, whatever face was measured, and the conduction offsets on 40, many of them derived from measured gaps. They were 0.91 and 0.93 eV off (root mean square). Half of the valence offsets were within 0.38 eV, but 19 missed by over 1 eV, and the worst by 3.9 eV. Sorted afterwards, those with a face that is said to be made neutral by a partly filled plane, or with a warning of a field, did no better than predicting no change, and those with a gap of over 6 eV were about 1.2 eV off. The work and the dipole are unchecked. About a fifth of the library was added after this comparison: most of its magnets, ordered alloys and semimetals, every crystal of over 24 atoms, and those with Pr, Nd or a noble gas.", "properties": {"valence offset": {"bar": "missed, with a mean error in a change of 0.92 eV, against a bar of 0.35 and 1.76 for predicting no change", "least_change_taken_as_resolved": "0.95 eV"}, "conduction offset": {"bar": "missed, with a mean error in a change of 0.70 eV, against a bar of 0.35 and 1.42 for predicting no change", "least_change_taken_as_resolved": "0.95 eV"}}}, "known_limit": "Our DFT code often warns that a k-mesh, which is shifted off Γ, lacks the crystal's symmetry. For 107 bulk crystals with that warning, the HSE06 gaps were within 0.1 eV of VASP's. Its effect on the slabs is untested.", "warnings": ["Nothing tests how far the two crystals would react in time, or whether this interface could be grown. Other faces, endings or oxygen contents can give very different values."], "substrate": {"formula": "YOF", "space_group": "R-3m", "lattice_lengths_A": [3.786, 3.786, 18.832], "face": "(0001)", "cells_in_the_ending": 1, "outer_planes_before_relaxing": "F, Y at 1.0 Å, O at 1.6 Å", "on_the_relaxed_bare_face": "each element's outermost atom lies at a depth of 0.0 Å for F, 1.1 Å for Y and 1.6 Å for O", "hse06_gap_eV": 6.66, "r2scan_rvv10_gap_without_spin_orbit_coupling_eV": 5.47, "spin_orbit_coupling_included": true, "bare_ionisation_energy_eV": 7.53, "bare_electron_affinity_eV": 0.87}, "film": {"formula": "CaGa2As2", "space_group": "R-3m", "lattice_lengths_A": [3.976, 3.976, 24.89], "face": "(10-14)", "cells_in_the_ending": 1, "outer_planes_before_relaxing": "Ga, CaAs₂ at 0.6 Å, Ga at 1.2 Å", "on_the_relaxed_bare_face": "each element's outermost atom lies at a depth of 0.0 Å for As, 0.1 Å for Ga and 0.2 Å for Ca", "note": "The lattice lengths are the unstrained crystal's, and the bare levels the strained film's.", "hse06_gap_eV": 0.4, "r2scan_rvv10_gap_without_spin_orbit_coupling_eV": 0.18, "spin_orbit_coupling_included": true, "bare_ionisation_energy_eV": 3.22, "bare_electron_affinity_eV": 2.82}, "fit": "2 cells of CaGa₂As₂(10-14) on 6 of YOF(0001), with [1-210] along [1-210], in 74.5 Å² and 188 atoms; the film is strained by +3.7% and −4.8% in the plane and +0.1% along its normal", "values": {"valence_offset_eV": 4.92, "conduction_offset_eV": -1.34, "work_of_separation_J_per_m2": 0.48, "shortest_distance_across_A": 2.35, "interface_dipole_eV": 0.6, "alignment": "straddling (type I), with the lower conduction edge in CaGa₂As₂ and the higher valence edge in CaGa₂As₂"}, "standard_errors": {}, "definitions": {"valence_offset_eV": "The film's valence edge less the substrate's.", "conduction_offset_eV": "The film's conduction edge less the substrate's.", "work_of_separation_J_per_m2": "The energy to part the interface into two relaxed slabs, with the film still strained.", "shortest_distance_across_A": "The shortest distance between an atom of the substrate and one of the film.", "interface_dipole_eV": "How far joining raises the film's levels against the substrate's, from where a common vacuum level puts them."}, "search": ["the learned potential PET-MAD, with D3's dispersion, relaxed 32 placings, and has a work of separation of 0.71 J/m² for this one", "YOF ends, before relaxing and in one cell of its face, in F, Y at 1.0 Å, O at 1.6 Å", "CaGa₂As₂ ends, before relaxing and in one cell of its face, in Ga, CaAs₂ at 0.6 Å, Ga at 1.2 Å"], "other_endings": [], "bonding": "shortest distance across 2.35 Å (Ca–F, the film's atom first); contacts within 1.17 times their covalent radii and 0.7 Å of both atoms' shortest: Ca–F 2.7 per nm² at 2.35 Å", "structure": {"cell_A": [[3.786, 0.0, 0.0], [0.0, 19.673, 0.0], [0.0, 0.0, 56.0]], "symbols": "F Y O O Y F F Y O O Y F F Y O O Y F F Y O O Y F F Y O O Y F F Y O O Y F F Y O O Y F F Y O O Y F F Y O O Y F F Y O O Y F F Y O O Y F F Y O O Y F F Y O O Y F F Y O O Y F F Y O O Y F F Y O O Y F F Y O O Y F F Y O O Y F Ga As Ca As Ga Ga As Ca As Ga Ga As Ca As Ga Ga As Ca As Ga Ga As Ca As Ga Ga As Ca As Ga Ga As Ca As Ga Ga As Ca As Ga Ga As Ca As Ga Ga As Ca As Ga Ga As Ca As Ga Ga As Ca As Ga Ga As Ca As Ga Ga As Ca As Ga Ga As Ca As Ga Ga As Ca As Ga", "substrate_atoms": 108, "positions_from_the_learned_potential_A": [[1.9, 1.1, 7.35], [0.0, 2.19, 8.42], [0.0, 0.0, 8.99], [0.0, 2.19, 10.67], [1.89, 3.28, 11.23], [1.89, 1.09, 12.29], [1.89, 3.28, 13.65], [1.89, 1.09, 14.7], [0.0, 2.19, 15.25], [1.89, 1.09, 16.97], [0.0, 2.19, 17.52], [0.0, 0.0, 18.57], [3.76, 2.2, 19.96], [1.86, 3.28, 20.96], [1.86, 1.12, 21.53], [1.83, 3.29, 23.34], [1.85, 1.05, 23.74], [3.53, 2.03, 25.1], [0.0, 4.38, 7.35], [1.89, 5.46, 8.42], [1.89, 3.28, 8.99], [1.89, 5.47, 10.67], [3.79, 6.56, 11.23], [0.0, 4.37, 12.29], [3.79, 6.56, 13.65], [0.0, 4.37, 14.7], [1.89, 5.46, 15.25], [3.79, 4.37, 16.97], [1.89, 5.46, 17.52], [1.89, 3.28, 18.57], [1.89, 5.46, 19.99], [0.02, 6.55, 21.0], [3.75, 4.35, 21.58], [0.07, 6.51, 23.29], [3.74, 4.36, 23.8], [2.18, 5.61, 25.15], [1.9, 7.65, 7.35], [0.0, 8.74, 8.42], [0.0, 6.56, 8.99], [0.0, 8.74, 10.67], [1.89, 9.84, 11.23], [1.89, 7.65, 12.29], [1.89, 9.84, 13.65], [1.89, 7.65, 14.7], [0.0, 8.74, 15.25], [1.89, 7.65, 16.97], [0.0, 8.74, 17.52], [0.0, 6.56, 18.57], [0.02, 8.74, 19.98], [1.92, 9.84, 20.94], [1.93, 7.65, 21.58], [1.93, 9.87, 23.2], [1.92, 7.69, 23.81], [3.79, 8.79, 24.72], [0.0, 10.93, 7.35], [1.89, 12.02, 8.42], [1.89, 9.84, 8.99], [1.89, 12.02, 10.67], [3.79, 13.12, 11.23], [0.0, 10.93, 12.29], [3.79, 13.12, 13.65], [0.0, 10.93, 14.7], [1.89, 12.02, 15.25], [3.79, 10.93, 16.97], [1.89, 12.02, 17.52], [1.89, 9.84, 18.57], [1.91, 12.03, 19.96], [0.03, 13.12, 20.96], [0.03, 10.95, 21.53], [0.06, 13.13, 23.35], [0.04, 10.89, 23.74], [2.15, 11.87, 25.09], [1.9, 14.21, 7.35], [0.0, 15.3, 8.42], [0.0, 13.12, 8.99], [0.0, 15.3, 10.67], [1.89, 16.39, 11.23], [1.89, 14.21, 12.29], [1.89, 16.39, 13.65], [1.89, 14.21, 14.7], [0.0, 15.3, 15.25], [1.89, 14.21, 16.97], [0.0, 15.3, 17.52], [0.0, 13.12, 18.57], [0.01, 15.3, 19.99], [1.87, 16.39, 21.0], [1.93, 14.18, 21.58], [1.82, 16.34, 23.29], [1.94, 14.2, 23.8], [3.49, 15.45, 25.16], [0.0, 17.49, 7.35], [1.89, 18.58, 8.42], [1.89, 16.39, 8.99], [1.89, 18.58, 10.67], [3.79, 0.0, 11.23], [0.0, 17.49, 12.29], [3.79, 19.67, 13.65], [0.0, 17.49, 14.7], [1.89, 18.58, 15.25], [3.79, 17.49, 16.97], [1.89, 18.58, 17.52], [1.89, 16.39, 18.57], [1.87, 18.57, 19.98], [3.75, 0.0, 20.94], [3.75, 17.49, 21.58], [3.75, 0.04, 23.2], [3.75, 17.53, 23.81], [1.89, 18.62, 24.72], [0.94, 12.16, 48.63], [2.83, 10.64, 48.65], [0.94, 8.32, 48.48], [2.84, 15.96, 48.56], [0.94, 14.55, 48.01], [2.84, 10.39, 46.07], [0.94, 8.87, 45.58], [2.84, 6.54, 45.56], [0.95, 14.07, 45.47], [2.84, 12.56, 44.96], [0.94, 8.61, 43.07], [2.84, 7.1, 42.57], [0.95, 14.62, 42.52], [2.84, 12.31, 42.46], [0.95, 10.79, 41.96], [2.84, 6.88, 40.06], [0.94, 15.2, 39.56], [2.84, 12.89, 39.5], [0.95, 10.58, 39.44], [2.84, 9.06, 38.94], [0.94, 14.99, 37.04], [2.84, 13.47, 36.55], [0.95, 11.16, 36.49], [2.84, 8.85, 36.43], [0.95, 7.34, 35.93], [2.84, 13.26, 34.03], [0.94, 11.74, 33.53], [2.84, 9.43, 33.47], [0.95, 7.12, 33.41], [2.84, 15.44, 32.91], [0.95, 11.48, 31.02], [2.86, 9.98, 30.52], [0.97, 7.65, 30.43], [2.82, 15.17, 30.42], [0.92, 13.67, 29.94], [2.89, 9.52, 27.97], [1.0, 8.07, 27.53], [2.84, 15.71, 27.34], [0.87, 13.39, 27.45], [2.72, 11.87, 27.21], [0.94, 2.33, 48.63], [2.83, 0.81, 48.65], [0.94, 18.15, 48.48], [2.84, 6.12, 48.56], [0.94, 4.72, 48.01], [2.84, 0.55, 46.07], [0.94, 18.71, 45.58], [2.84, 16.37, 45.56], [0.95, 4.24, 45.47], [2.84, 2.73, 44.96], [0.94, 18.44, 43.07], [2.84, 16.93, 42.57], [0.95, 4.78, 42.52], [2.84, 2.47, 42.46], [0.95, 0.96, 41.96], [2.84, 16.71, 40.06], [0.94, 5.37, 39.56], [2.84, 3.05, 39.5], [0.95, 0.74, 39.44], [2.84, 18.9, 38.94], [0.94, 5.15, 37.04], [2.84, 3.64, 36.55], [0.95, 1.32, 36.49], [2.84, 18.69, 36.43], [0.95, 17.17, 35.93], [2.84, 3.42, 34.03], [0.94, 1.91, 33.53], [2.84, 19.27, 33.47], [0.95, 16.96, 33.41], [2.84, 5.61, 32.91], [0.94, 1.64, 31.02], [2.83, 0.14, 30.52], [0.93, 17.49, 30.43], [2.86, 5.33, 30.42], [0.97, 3.83, 29.94], [2.79, 19.35, 27.97], [0.89, 17.91, 27.53], [2.84, 5.87, 27.33], [1.02, 3.55, 27.44], [2.96, 2.04, 27.21]], "relaxed_positions_A": [[1.9, 1.1, 7.35], [0.0, 2.19, 8.42], [0.0, 0.0, 8.99], [0.0, 2.19, 10.67], [1.89, 3.28, 11.23], [1.89, 1.09, 12.29], [1.89, 3.28, 13.65], [1.89, 1.09, 14.7], [0.0, 2.19, 15.25], [1.89, 1.09, 16.97], [0.0, 2.19, 17.52], [0.0, 0.0, 18.57], [3.78, 2.19, 19.92], [1.89, 3.29, 20.97], [1.88, 1.12, 21.52], [1.88, 3.33, 23.27], [1.88, 1.08, 23.75], [3.72, 2.11, 24.79], [0.0, 4.38, 7.35], [1.89, 5.46, 8.42], [1.89, 3.28, 8.99], [1.89, 5.47, 10.67], [3.79, 6.56, 11.23], [0.0, 4.37, 12.29], [3.79, 6.56, 13.65], [0.0, 4.37, 14.7], [1.89, 5.46, 15.25], [3.79, 4.37, 16.97], [1.89, 5.46, 17.52], [1.89, 3.28, 18.57], [1.9, 5.47, 19.94], [0.03, 6.55, 21.01], [3.78, 4.36, 21.55], [0.08, 6.51, 23.28], [3.78, 4.34, 23.81], [2.2, 5.57, 25.12], [1.9, 7.65, 7.35], [0.0, 8.74, 8.42], [0.0, 6.56, 8.99], [0.0, 8.74, 10.67], [1.89, 9.84, 11.23], [1.89, 7.65, 12.29], [1.89, 9.84, 13.65], [1.89, 7.65, 14.7], [0.0, 8.74, 15.25], [1.89, 7.65, 16.97], [0.0, 8.74, 17.52], [0.0, 6.56, 18.57], [0.02, 8.74, 19.94], [1.91, 9.84, 20.97], [1.93, 7.64, 21.57], [1.9, 9.85, 23.17], [1.92, 7.69, 23.84], [3.77, 8.81, 24.67], [0.0, 10.93, 7.35], [1.89, 12.02, 8.42], [1.89, 9.84, 8.99], [1.89, 12.02, 10.67], [3.79, 13.12, 11.23], [0.0, 10.93, 12.29], [3.79, 13.12, 13.65], [0.0, 10.93, 14.7], [1.89, 12.02, 15.25], [3.79, 10.93, 16.97], [1.89, 12.02, 17.52], [1.89, 9.84, 18.57], [1.9, 12.03, 19.92], [0.01, 13.13, 20.97], [0.01, 10.96, 21.52], [0.01, 13.17, 23.26], [0.02, 10.92, 23.75], [1.95, 11.95, 24.79], [1.9, 14.21, 7.35], [0.0, 15.3, 8.42], [0.0, 13.12, 8.99], [0.0, 15.3, 10.67], [1.89, 16.39, 11.23], [1.89, 14.21, 12.29], [1.89, 16.39, 13.65], [1.89, 14.21, 14.7], [0.0, 15.3, 15.25], [1.89, 14.21, 16.97], [0.0, 15.3, 17.52], [0.0, 13.12, 18.57], [-0.0, 15.3, 19.94], [1.86, 16.39, 21.01], [1.9, 14.2, 21.55], [1.82, 16.34, 23.28], [1.9, 14.18, 23.81], [3.48, 15.4, 25.12], [0.0, 17.49, 7.35], [1.89, 18.58, 8.42], [1.89, 16.39, 8.99], [1.89, 18.58, 10.67], [3.79, 0.0, 11.23], [0.0, 17.49, 12.29], [3.79, 19.67, 13.65], [0.0, 17.49, 14.7], [1.89, 18.58, 15.25], [3.79, 17.49, 16.97], [1.89, 18.58, 17.52], [1.89, 16.39, 18.57], [1.87, 18.58, 19.94], [3.77, -0.0, 20.97], [3.75, 17.48, 21.57], [3.78, 0.01, 23.17], [3.75, 17.53, 23.84], [1.91, 18.64, 24.67], [0.94, 12.14, 48.61], [2.84, 10.61, 48.63], [0.94, 8.29, 48.47], [2.84, 15.93, 48.54], [0.95, 14.53, 48.0], [2.84, 10.36, 46.05], [0.95, 8.85, 45.56], [2.84, 6.51, 45.54], [0.95, 14.04, 45.45], [2.84, 12.54, 44.94], [0.95, 8.58, 43.06], [2.84, 7.07, 42.56], [0.95, 14.59, 42.5], [2.84, 12.28, 42.44], [0.95, 10.77, 41.94], [2.84, 6.85, 40.04], [0.94, 15.17, 39.54], [2.84, 12.86, 39.48], [0.95, 10.55, 39.42], [2.84, 9.04, 38.93], [0.95, 14.96, 37.03], [2.84, 13.44, 36.53], [0.95, 11.13, 36.47], [2.84, 8.82, 36.41], [0.95, 7.31, 35.91], [2.84, 13.23, 34.01], [0.94, 11.71, 33.51], [2.84, 9.4, 33.45], [0.95, 7.09, 33.39], [2.84, 15.41, 32.9], [0.96, 11.46, 31.01], [2.86, 9.96, 30.47], [0.96, 7.64, 30.4], [2.83, 15.16, 30.39], [0.94, 13.65, 29.97], [2.89, 9.41, 27.94], [0.99, 8.0, 27.43], [2.89, 15.61, 27.38], [0.97, 13.29, 27.43], [2.84, 11.79, 27.38], [0.94, 2.3, 48.61], [2.84, 0.78, 48.63], [0.94, 18.12, 48.47], [2.84, 6.09, 48.54], [0.95, 4.69, 48.0], [2.84, 0.52, 46.05], [0.95, 18.68, 45.56], [2.84, 16.34, 45.54], [0.95, 4.21, 45.45], [2.84, 2.7, 44.94], [0.95, 18.42, 43.06], [2.84, 16.9, 42.56], [0.95, 4.75, 42.5], [2.84, 2.44, 42.44], [0.95, 0.93, 41.94], [2.84, 16.69, 40.04], [0.94, 5.34, 39.54], [2.84, 3.02, 39.48], [0.95, 0.71, 39.42], [2.84, 18.87, 38.93], [0.95, 5.12, 37.03], [2.84, 3.61, 36.53], [0.95, 1.3, 36.47], [2.84, 18.66, 36.41], [0.95, 17.14, 35.91], [2.84, 3.39, 34.01], [0.94, 1.88, 33.51], [2.84, 19.24, 33.45], [0.95, 16.93, 33.39], [2.84, 5.58, 32.9], [0.94, 1.62, 31.01], [2.82, 0.13, 30.47], [0.93, 17.47, 30.4], [2.85, 5.33, 30.39], [0.95, 3.82, 29.97], [2.79, 19.25, 27.94], [0.9, 17.83, 27.43], [2.79, 5.77, 27.38], [0.93, 3.45, 27.43], [2.84, 1.95, 27.38]], "largest_force_eV_per_A": 0.032}, "run_times": ["structure search with the learned potential PET-MAD and D3 (188 atoms): 337 s on 16 vCPUs (AMD EPYC).", "r²SCAN+rVV10 potentials and edges of a bulk crystal in our DFT code, 2 runs (5 to 6 atoms): 6 to 11 s each on 16 vCPUs (AMD EPYC).", "HSE06 band edges of a bulk crystal in our DFT code, 2 runs (5 to 6 atoms): 9 to 18 s each on 16 vCPUs (AMD EPYC).", "r²SCAN+rVV10 relaxation of a slab in our DFT code, 3 runs (80 to 188 atoms): 101 to 2,278 s each on 16 vCPUs (AMD EPYC, Intel Xeon).", "r²SCAN+rVV10 single point of a slab in our DFT code, 3 runs (80 to 188 atoms): 99 to 786 s each on 16 vCPUs (Intel Xeon)."]}